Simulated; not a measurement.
{"property": "migration barrier, by several methods", "host": "SrF2", "host_structure": "fluorite-type", "defect": "vacancy of F", "charge": 1, "unpaired_electrons": 0, "definition": "One hop of an atom of F into the fully charged vacancy, over the shortest distance between two sites of that element (in r²SCAN's perfect crystal, 2.90 Å), counted from the lower of its two ends. It had one elastic band, and no other path or form was sought, so it needn't be the barrier to long-range diffusion. That charge needn't be the stable one.", "in_every_method": "The structures are r²SCAN's, in fixed supercells on the host's r²SCAN lattice, and the other methods' values are at those. A method shares the doubts of those that it builds on. There is no zero-point, thermal or spin–orbit term, and the two functionals have no added dispersion term. The supercells have no spin polarisation. A charged cell has a uniform background, and no correction, which would nearly cancel in a barrier.", "check_against_measurements": "The measured barriers were in cubic halides, LiH, MgO and SrTiO₃, and all but one were under 1 eV, so they say little of other oxides, nitrides or higher charges, whose errors may be several times as large.", "methods": [{"method": "r²SCAN", "program": "dft", "how": "Plane-wave PAW DFT at 520 eV, in 324 sites. The structures were relaxed with Γ alone, and the value is from single points with one mean-value k-point.", "known_error": "It missed 18 measured barriers of vacancies in simple salts and oxides by 0.10 eV on average (at worst 0.34 too low).", "barrier_eV": 0.36, "energies_of_the_band's_images_as_relaxed_eV": [0.0, 0.09, 0.29, 0.36, 0.29, 0.09, 0.0]}, {"method": "HSE06", "program": "dft", "how": "r²SCAN's value, plus the change from r²SCAN to HSE06 in self-consistent single points, in 96 sites at 520 eV with one mean-value k-point.", "known_error": "It missed 18 measured barriers of vacancies in simple salts and oxides by 0.12 eV on average (at worst 0.38 too low).", "barrier_eV": 0.32}, {"method": "RPA+ on r²SCAN's orbitals", "program": "dft", "how": "r²SCAN's value, plus the change from r²SCAN to exact exchange with random-phase correlation and a local short-range correction, evaluated once on r²SCAN's orbitals. That is for the whole cell of 96 sites at 500 eV, without the cores' correlation, at the one k-point (½, ½, 0).", "known_error": "It missed 18 measured barriers of vacancies in simple salts and oxides by 0.09 eV on average (at worst 0.33 too low). Another k-point moved its change by up to 0.24 eV in a test with a small gap, and by 0.03 or less in four others.", "barrier_eV": 0.37, "each_run_with_its_scf": ["23.7 minutes on 32 vCPUs, with 24 GiB", "28.6 minutes on 32 vCPUs, with 24 GiB"]}, {"method": "RPA+ on HSE06's orbitals", "program": "dft", "how": "HSE06's value, plus the change from HSE06 to exact exchange with random-phase correlation and a local short-range correction, evaluated once on HSE06's orbitals. That is for the whole cell of 96 sites at 500 eV, without the cores' correlation, at the one k-point (½, ½, 0).", "known_error": "It missed 18 measured barriers of vacancies in simple salts and oxides by 0.09 eV on average (at worst 0.34 too low). Other k-points moved its change by up to 0.05 eV in five hops in Si and Ge.", "barrier_eV": 0.36, "each_run_with_its_scf": ["33.8 minutes on 32 vCPUs, with 28 GiB", "31.2 minutes on 32 vCPUs, with 28 GiB"]}, {"method": "CCSD(T) embedded in RPA+", "program": "dft", "how": "The value in RPA+ on HSE06's orbitals, plus the change when coupled cluster with singles, doubles and perturbative triples replaces it for 40 electrons on and around 1 F and 4 Sr, in the same cell and at the same k-point. It keeps about 8 to 11 virtual natural orbitals for each occupied one, with an MP2 correction for more. The rest of the crystal stays in RPA+.", "known_error": "It missed 18 measured barriers of vacancies in simple salts and oxides by 0.09 eV on average (at worst 0.34 too low). A larger region or more virtual orbitals moved it by up to 0.03 eV in five simple closed-shell hops.", "barrier_eV": 0.36, "each_run_with_its_scf_and_rpa": ["63.1 minutes on 32 vCPUs, with 29 GiB", "59.5 minutes on 32 vCPUs, with 28 GiB"]}], "warnings_in_those_runs": {"correlation_precision": "With these settings, the correlated method runs partly below double precision."}, "structures": {"about": "r²SCAN's places in the smaller cell, in Å, of the atoms near the change, at the minimum and then at the saddle, where like atoms are paired by nearness. A star marks CCSD(T)'s region.", "unit_cell_ang": [[5.791, 0.0, 0.0], [0.0, 5.791, 0.0], [0.0, 0.0, 5.791]], "supercell_ang": [[11.582, 0.0, 0.0], [0.0, 11.582, 0.0], [0.0, 0.0, 11.582]], "atoms": ["F* 0.00 0.00 0.00 → -0.03 -1.25 0.03", "Sr* 1.55 -1.14 1.55 → 1.62 -1.25 1.63", "Sr* -1.55 -1.14 -1.55 → -1.63 -1.25 -1.62", "Sr* 1.45 1.64 -1.45 → 1.52 1.68 -1.52", "Sr* -1.45 1.64 1.45 → -1.52 1.68 1.52", "F 2.91 0.21 0.02 → 2.82 0.23 0.03", "F 0.02 0.21 2.91 → 0.03 0.23 2.83", "F -0.02 0.21 -2.91 → -0.03 0.23 -2.82", "F -2.91 0.21 -0.02 → -2.83 0.23 -0.03", "F 0.00 3.10 0.00 → 0.00 2.95 0.00", "F 0.00 -2.70 2.70 → 0.03 -2.73 2.83", "F -2.70 -2.70 0.00 → -2.83 -2.73 -0.03", "F 2.70 -2.70 0.00 → 2.82 -2.73 0.03", "F 0.00 -2.70 -2.70 → -0.03 -2.73 -2.82"]}, "run_times": ["r²SCAN relaxation of the crystal, in the DFT code (12 atoms): 13 s on 16 vCPUs (AMD EPYC).", "r²SCAN relaxation, in the DFT code, 4 runs (95 to 323 atoms): 24 to 98 s each on 16 vCPUs (AMD EPYC).", "r²SCAN elastic band, in the DFT code, 2 runs (95 to 323 atoms): 50 to 208 s each on 32 vCPUs (AMD EPYC).", "r²SCAN single point, in the DFT code, 4 runs (95 to 323 atoms): 12 to 133 s each on 16 vCPUs (AMD EPYC).", "HSE06 single point, in the DFT code, 2 runs (95 atoms): 67 to 76 s each on 16 vCPUs (AMD EPYC).", "RPA+ single point on r²SCAN's orbitals, in the DFT code, 2 runs (95 atoms): 1,423 to 1,719 s each on 32 vCPUs (AMD EPYC).", "RPA+ single point on HSE06's orbitals, in the DFT code, 2 runs (95 atoms): 1,871 to 2,031 s each on 32 vCPUs (AMD EPYC).", "CCSD(T) within RPA+ single point on HSE06's orbitals, in the DFT code, 2 runs (95 atoms): 3,572 to 3,787 s each on 32 vCPUs (AMD EPYC)."]}